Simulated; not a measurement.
{"material": "Pm-3m YbIn(110) on P-3m1 Cs₂PtC₂(10-10)", "family": "metals on semiconductors and insulators", "design": {"substrate": "Cs2PtC2", "film": "YbIn", "fit": 1}, "method": "One abrupt interface between two stoichiometric slabs in vacuum, at 0 K, with the film strained to the substrate. Indices are on the axes of each space group's standard setting. Each crystal was relaxed beforehand in r²SCAN+rVV10 in VASP. The learned potential PET-MAD ranked its faces and endings, and with D3 chose the arrangement, and but for magnetic metals and some other magnets set the film's thinning and inner displacements and each slab's far face, which DFT holds as they are. r²SCAN+rVV10 in our DFT code (PAW, 480 eV, dipole correction) relaxed up to 6 Å on each side of the interface, and the same atoms of each slab alone, for up to three pairs of endings. The values are those of the pair with the highest work of separation less the cost of its two cuts, which is the potential's less what the bare slabs gain in DFT. Band edges are those of the unstrained bulk crystals in HSE06, plus any spin–orbit shift from r²SCAN in VASP, lined up by the atoms' potentials in each slab's middle, and followed to the interface along any field there.", "check_against_measurements": {"summary": "The barriers were compared with published measurements on 249 pairs, whatever face was measured and with a pair's two barriers related by its measured gap, and were 0.45 eV off for electrons and 0.53 for holes (root mean square), with the largest misses on wide gaps. Their differences between two substrates under one metal beat predicting none, though for electrons only narrowly without the gaps of over 5 eV, but those between two metals on one substrate didn't: they were 0.44 eV off against 0.38, though 70% of those measured at 0.2 eV or more had the right sign. The works were compared with those of 62 pairs, mostly from liquid drops on ceramics or glass and then raised by 28% (the median by which the solid metals' calculated surface energies exceed their liquids' measured surface tensions), and were 0.76 J/m² too high on average, most of all on nitrides, SiC and diamond, and their differences were worse than predicting none (1.04 against 0.54 J/m²). The dipole is unchecked. Where two metals' barriers were calculated to differ by 0.65 eV or more, the measured difference was typically a third of that, so a ranking of metals is the calculation's, and may not hold in real contacts. The 25 electron barriers that were calculated at 0.6 eV or less, with 1.5 eV or more for holes, were 0.5 eV too low on average. About a fifth of the library was added after this comparison: most of its magnets, ordered alloys and semimetals, every crystal of over 24 atoms, and those with Pr, Nd or a noble gas. Eleven electron barriers with those metals, seven of them Cr's, were then 0.77 eV off, or 0.43 without Cr on BN, which was 2.2 eV too low. Three more were stopped unfinished.", "properties": {"electron barrier": {"bar": "missed, with an error in a change of substrate of 0.63 eV, against a bar of 0.40 and 1.31 for predicting no change", "least_change_taken_as_resolved": "0.65 eV"}, "hole barrier": {"bar": "missed, with an error in a change of substrate of 0.80 eV, against a bar of 0.40 and 1.71 for predicting no change", "least_change_taken_as_resolved": "0.8 eV"}}, "failed": {"a barrier's change between two metals on one substrate": "an error of 0.44 eV, against a bar of 0.40 and 0.38 for predicting no change", "work of separation": "an error in a change of 1.04 J/m², against a bar of 0.45 and 0.54 for predicting no change"}}, "known_limit": "Against measurements of liquid metals on crystals with a gap, this method's works of separation did worse than predicting no change. They are those of ideal, clean faces, and can be many times the measured ones, above all on diamond, SiC and nitrides.", "warnings": ["Nothing tests how far the two crystals would react in time, or whether this interface could be grown. Other faces, endings or oxygen contents can give very different values."], "caution": "Some of these results are doubtful; see the notes after them.", "substrate": {"formula": "Cs2PtC2", "space_group": "P-3m1", "lattice_lengths_A": [5.638, 5.638, 5.199], "face": "(10-10)", "cells_in_the_ending": 1, "outer_planes_before_relaxing": "Cs, PtC₂ at 1.6 Å", "on_the_relaxed_bare_face": "each element's outermost atom lies at a depth of 0.0 Å for Cs, 1.5 Å for C and 1.5 Å for Pt", "hse06_gap_eV": 1.51, "r2scan_rvv10_gap_without_spin_orbit_coupling_eV": 1.31, "spin_orbit_coupling_included": true, "bare_ionisation_energy_eV": 1.82, "bare_electron_affinity_eV": 0.31}, "film": {"formula": "YbIn", "space_group": "Pm-3m", "lattice_lengths_A": [3.741, 3.741, 3.741], "face": "(110)", "cells_in_the_ending": 1, "outer_planes_before_relaxing": "YbIn, YbIn at 2.6 Å", "on_the_relaxed_bare_face": "each element's outermost atom lies at a depth of 0.0 Å for Yb and 0.1 Å for In", "note": "The lattice lengths are the unstrained crystal's, and the bare levels the strained film's.", "bare_work_function_eV": 3.62}, "fit": "3 cells of YbIn(110) on 2 of Cs₂PtC₂(10-10), with [1-10] along [0001], in 58.6 Å² and 80 atoms; the film is strained by +0.5% and −1.7% in the plane and −0.1% along its normal", "values": {"electron_barrier_eV": 0.64, "hole_barrier_eV": 0.88, "work_of_separation_J_per_m2": 0.44, "shortest_distance_across_A": 2.67, "interface_dipole_eV": 2.68}, "standard_errors": {}, "definitions": {"electron_barrier_eV": "The substrate's conduction edge less the Fermi level.", "hole_barrier_eV": "The Fermi level less the substrate's valence edge.", "work_of_separation_J_per_m2": "The energy to part the interface into two relaxed slabs, with the film still strained.", "shortest_distance_across_A": "The shortest distance between an atom of the substrate and one of the film.", "interface_dipole_eV": "How far joining raises the film's levels against the substrate's, from where a common vacuum level puts them."}, "search": ["the learned potential PET-MAD, with D3's dispersion, relaxed 32 placings, and has a work of separation of 0.41 J/m² for this one", "Cs₂PtC₂ ends, before relaxing and in one cell of its face, in Cs, PtC₂ at 1.6 Å", "YbIn ends, before relaxing and in one cell of its face, in YbIn, YbIn at 2.6 Å", "the potential has no spin, and was given Ca in place of Yb"], "other_endings": [], "bonding": "shortest distance across 2.67 Å (Yb–C, the film's atom first); contacts within 1.17 times their covalent radii and 0.7 Å of both atoms' shortest: Yb–C 1.7 per nm² at 2.67 Å, Yb–Pt 1.7 per nm² at 2.96 Å, In–Cs 6.8 per nm² at 3.79–4.13 Å, Yb–Cs 6.8 per nm² at 4.27–4.33 Å", "structure": {"cell_A": [[5.199, 0.0, 0.0], [0.0, 11.276, 0.0], [0.0, 0.0, 50.4]], "symbols": "Cs Pt C C Cs Cs Pt C C Cs Cs Pt C C Cs Cs Pt C C Cs Cs Pt C C Cs Cs Pt C C Cs Cs Pt C C Cs Cs Pt C C Cs Cs Pt C C Cs Cs Pt C C Cs Yb In Yb In Yb In Yb In Yb In Yb In Yb In Yb In Yb In Yb In Yb In Yb In Yb In Yb In Yb In", "substrate_atoms": 50, "positions_from_the_learned_potential_A": [[3.61, 2.84, 6.65], [0.29, 0.01, 8.21], [3.52, 0.01, 8.24], [2.26, 0.01, 8.22], [1.43, 2.82, 9.89], [3.76, 5.64, 11.46], [0.0, 2.82, 13.09], [3.23, 2.82, 13.09], [1.96, 2.82, 13.09], [1.44, 0.0, 14.72], [3.76, 2.82, 16.35], [0.0, 0.0, 17.97], [3.23, 0.0, 17.97], [1.96, 0.0, 17.97], [1.44, 2.82, 19.6], [3.76, 5.64, 21.23], [0.0, 2.82, 22.86], [3.23, 2.82, 22.86], [1.96, 2.82, 22.86], [1.25, 11.27, 24.55], [3.64, 2.68, 26.11], [5.19, 11.26, 28.25], [3.22, 11.26, 28.24], [1.95, 11.26, 28.23], [1.34, 3.19, 29.18], [3.61, 8.48, 6.65], [0.29, 5.65, 8.21], [3.52, 5.65, 8.24], [2.26, 5.65, 8.22], [1.43, 8.46, 9.89], [3.76, 11.28, 11.46], [0.0, 8.46, 13.09], [3.23, 8.46, 13.09], [1.96, 8.46, 13.09], [1.44, 5.64, 14.72], [3.76, 8.46, 16.35], [0.0, 5.64, 17.97], [3.23, 5.64, 17.97], [1.96, 5.64, 17.97], [1.44, 8.46, 19.6], [3.76, 11.28, 21.23], [0.0, 8.46, 22.86], [3.23, 8.46, 22.86], [1.96, 8.46, 22.86], [1.47, 5.64, 24.26], [3.63, 8.59, 26.12], [4.88, 5.63, 27.31], [2.91, 5.63, 27.32], [1.65, 5.63, 27.29], [1.35, 8.05, 29.19], [3.96, 11.27, 43.75], [1.36, 1.87, 43.28], [1.36, 11.27, 40.62], [3.95, 1.88, 41.01], [3.96, 11.28, 38.01], [1.36, 1.88, 38.01], [1.36, 11.27, 35.51], [3.96, 1.62, 34.85], [3.83, 11.27, 30.86], [1.34, 1.59, 32.7], [3.96, 3.76, 43.75], [1.36, 5.63, 43.28], [1.36, 3.76, 40.62], [3.95, 5.63, 41.01], [3.96, 3.76, 38.01], [1.36, 5.64, 38.01], [1.36, 3.67, 35.31], [3.96, 5.64, 35.14], [3.94, 3.72, 32.5], [1.34, 5.63, 32.67], [3.96, 7.52, 43.75], [1.36, 9.39, 43.28], [1.36, 7.51, 40.62], [3.95, 9.39, 41.01], [3.96, 7.52, 38.01], [1.36, 9.4, 38.01], [1.36, 7.61, 35.31], [3.96, 9.66, 34.83], [3.94, 7.55, 32.5], [1.34, 9.68, 32.7]], "relaxed_positions_A": [[3.61, 2.84, 6.65], [0.29, 0.01, 8.21], [3.52, 0.01, 8.24], [2.26, 0.01, 8.22], [1.43, 2.82, 9.89], [3.76, 5.64, 11.46], [0.0, 2.82, 13.09], [3.23, 2.82, 13.09], [1.96, 2.82, 13.09], [1.44, 0.0, 14.72], [3.76, 2.82, 16.35], [0.0, 0.0, 17.97], [3.23, 0.0, 17.97], [1.96, 0.0, 17.97], [1.44, 2.82, 19.6], [3.76, 5.64, 21.23], [0.0, 2.82, 22.86], [3.23, 2.82, 22.86], [1.96, 2.82, 22.86], [1.29, 11.27, 24.57], [3.69, 2.72, 26.13], [5.26, 11.27, 28.29], [3.29, 11.27, 28.28], [2.02, 11.27, 28.28], [1.37, 3.23, 29.22], [3.61, 8.48, 6.65], [0.29, 5.65, 8.21], [3.52, 5.65, 8.24], [2.26, 5.65, 8.22], [1.43, 8.46, 9.89], [3.76, 11.28, 11.46], [0.0, 8.46, 13.09], [3.23, 8.46, 13.09], [1.96, 8.46, 13.09], [1.44, 5.64, 14.72], [3.76, 8.46, 16.35], [0.0, 5.64, 17.97], [3.23, 5.64, 17.97], [1.96, 5.64, 17.97], [1.44, 8.46, 19.6], [3.76, 11.28, 21.23], [0.0, 8.46, 22.86], [3.23, 8.46, 22.86], [1.96, 8.46, 22.86], [1.45, 5.64, 24.28], [3.69, 8.55, 26.13], [4.9, 5.63, 27.31], [2.93, 5.63, 27.32], [1.67, 5.63, 27.29], [1.38, 8.02, 29.22], [3.93, 11.27, 43.6], [1.33, 1.87, 43.13], [1.33, 11.27, 40.47], [3.93, 1.87, 40.86], [3.93, 11.27, 37.86], [1.33, 1.88, 37.86], [1.34, 11.27, 35.39], [3.94, 1.71, 35.02], [3.86, 11.27, 30.89], [1.31, 1.62, 32.65], [3.93, 3.75, 43.6], [1.33, 5.63, 43.13], [1.33, 3.75, 40.47], [3.93, 5.63, 40.86], [3.93, 3.76, 37.86], [1.33, 5.64, 37.86], [1.34, 3.7, 35.21], [3.94, 5.63, 35.19], [3.92, 3.71, 32.61], [1.32, 5.63, 32.58], [3.93, 7.51, 43.6], [1.33, 9.39, 43.13], [1.33, 7.51, 40.47], [3.93, 9.39, 40.86], [3.93, 7.51, 37.86], [1.33, 9.39, 37.86], [1.34, 7.57, 35.21], [3.94, 9.56, 35.02], [3.92, 7.56, 32.62], [1.31, 9.65, 32.65]], "largest_force_eV_per_A": 0.029}, "notes_on_the_results": {"warnings": ["The joined cell has rearranged, moving an atom of Yb in YbIn by 1.7 Å, and another search could end elsewhere."]}, "run_times": ["structure search with the learned potential PET-MAD and D3 (80 atoms): 192 s on 16 vCPUs (AMD EPYC).", "r²SCAN+rVV10 potentials and edges of a bulk crystal in our DFT code (5 atoms): 6 s on 16 vCPUs (AMD EPYC).", "HSE06 band edges of a bulk crystal in our DFT code (5 atoms): 8 s on 16 vCPUs (AMD EPYC).", "r²SCAN+rVV10 relaxation of a slab in our DFT code, 2 runs (30 to 80 atoms): 144 to 1,042 s each on 16 vCPUs (AMD EPYC).", "r²SCAN+rVV10 single point of a slab in our DFT code, 2 runs (30 to 80 atoms): 139 to 1,568 s each on 16 vCPUs (AMD EPYC).", "r²SCAN+rVV10 relaxation of a slab in our DFT code (50 atoms): 44 s on 16 vCPUs (AMD EPYC).", "r²SCAN+rVV10 single point of a slab in our DFT code (50 atoms): 75 s on 16 vCPUs (Intel Xeon)."]}